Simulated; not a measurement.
{"film": "amorphous In–Zn oxide (In:Zn = 1:1)", "defect": "one F in place of an O", "series": "F atoms in place of O in amorphous In–Zn oxide (In:Zn = 1:1), from site to site", "method": "Plane-wave PAW DFT in our DFT code, at the one k-point (¼, ¼, ¼) and at the film's own fixed lattice. r²SCAN found the structures, with the middle of a smooth cutoff at 330 eV in the searches and then at 540 eV. HSE06, DD-PBE0 and HISS are single points at those structures, at 510 eV. DD-PBE0 has 1/ε∞ = 0.248 of exact exchange, by the film's calculated ε∞, and HISS is a double range-separated hybrid. An even number of electrons was relaxed without spin, and then tested for a lower magnetic state in r²SCAN, but not in the hybrids. \"HSE06, relaxed\" is no single point, but has each structure converged again in HSE06. At each charge DFT relaxed starting structures about the site. Where a first round of those gave a form of the wanted sort, with an even number of electrons, a learned potential proposed more. The lowest form of that sort was taken, which needn't be the lowest in the cell. Where hops were searched, it then settled, step by step, into any lower minimum that it reaches with its charge kept, either over less than 0.2 eV or, if that minimum is no hop away, by a way no higher than its lowest hop. The film wasn't annealed about it. At +1 it's the ion F⁻ at the chosen O's site, or within 2.5 Å of it. At −1, r²SCAN searched for a form that traps two further electrons on metals, of which one lies within 4.2 Å of that site or of the ion. Where there is none, or the level (+1/−1) lies over the conduction edge, it's a shallow donor as far as this search shows, and any such trap is at most metastable. Its starts had the ion at or beside its site, so that form and level are for an ion that has had no time to diffuse away. Parting into a neutral vacancy and a distant ion is often lower, and is estimated apart, where both were calculated. That adds the vacancy's formation energy to that of the added ion that is its cell's lowest in r²SCAN, with no interaction or barrier. Charge 0 wasn't searched, since all three traps of one electron that we tested gave it to the band in a larger cell. A hop moves the defect by over 1.5 Å, or changes which anions are bonded to each other. It keeps its charge all the way, and in r²SCAN has a barrier back of at least 0.15 eV. Ways on which the charge leaves for a band weren't aimed at, and don't count. A move of under 2.5 Å counts only if the ion both loses a metal and gains one. Changing places with an O was hardly searched. A hop may only cross the void that it's in, and leaving that can take several times as much, so the lowest doesn't show how mobile it is. Its hops were aimed at places between the film's atoms. Most leave its own site vacant, though an O may move in. Those by way of a second vacancy, which may be far lower, weren't searched. A hop's barrier is r²SCAN's highest saddle over the start, with no zero-point energy or correction for images. Where it has several, those within 0.1 eV of that one were tested too, and some lower ones, as where its prefactor is large. Its rate adds the waiting time over any of them that lengthens the wait by a quarter or more in some method. An untested one may still be the slowest. A rate is along that one way, and counts no time in any minimum but the start. A hop's end may fall further. A single hop may be undone, so these aren't the activation energies of diffusion. Climbing-image nudged elastic bands (NEBs) ran towards the likeliest neighbouring minima. A saddle was sought at each hump, and any that converged was relaxed down both sides, until saddles, or NEBs with no hump, joined the two ends, or a few rounds had run. The lowest hops found are given, with each sort of end in turn. Rates are from harmonic transition-state theory with quantum modes and no thermal expansion, times Skodje and Truhlar's tunnelling factor for a parabolic barrier. A prefactor is one saddle's rate divided by exp(−barrier/kT), so it includes the zero-point energy, which the barrier leaves out. Every method's rate has r²SCAN's prefactor, in which any other mode within 15 cm⁻¹ of zero counts as 15. The modes are the whole cell's, at the lower cutoff. Structures and charges are r²SCAN's. A way that was still unjoined after a few rounds of NEBs was dropped, unless those put it under every joined hop, in which case more were run. In, Ga and Zn count as bonded to O, F or N within 2.65, 2.35 and 2.5 Å, and to Cl within 0.35 more. Two anions are bonded within 2.1 Å, or 2.3 with Cl. A metal's count of O leaves out an added O₂. Its bond to O is broken or made if it passes that length by 0.15 Å on both sides.", "film's_making": "The film is modelled by 7 cubic, periodic and stoichiometric cells of 162 atoms, with no surface and no hydrogen of their own. A learned potential cooled each from a melt, at 10 K/ps from 1,900 to 700 K, at no pressure. 5 more of this film's cells were dropped for beginning to crystallise. r²SCAN relaxed the cells to zero pressure, though a cube keeps a shear stress of about 1 GPa, and aged them: it put a vacancy (neutral, and +2) or a proton at each O, or a hydride beside each metal atom, relaxed, undid that and relaxed again, and kept any form that was over 0.04 eV lower with no O–O or metal–metal bond. A wider search can still find lower ones. A sputtered or ALD film isn't made so, and its structure may differ.", "known_errors": "At 14 sites of seven such defects in two compositions, r²SCAN's search was repeated with about twice the starts and paths. Two, of F and Cl in an O's place, found lower starts and hadn't ended. Of the others' 14 lowest barriers, eight stayed within 0.05 eV, and six fell, by 3 to 23%, so a lower hop is often missed. Converged again in cells four times as large, in r²SCAN at the lower cutoff, 13 barriers moved by 0.06 eV (root mean square; 4% of their mean), and one of them by about 20%. Another, which moves 26 atoms, didn't converge there. At the same structures, 94 r²SCAN barriers, none of them O₂'s, differed in VASP by 0.05 eV (root mean square; 4% of their mean), and the oxide ion's by 9%. Against the RPA at the same structures, 131 barriers of F, Cl, N₂ and the oxide ion differed by 8% in r²SCAN, 4% in HSE06, 5% in DD-PBE0 and 14% in HISS (root mean squares, over their mean of 1.3 eV). These defects' prefactors weren't tested, and nor was the harmonic approximation.", "lab_check": "We know of no measured barrier or rate that is surely this defect's, so these values are unchecked.", "cell": {"atoms": "In36 Zn36 O90", "side_Å": 12.81, "film's_density_g/cm³": 6.32}, "site": "cell 7, site 147 (InZn2), an O that was chosen at random, apart from its cell's others", "charges": [{"charge": "+1", "start": {"it_is": "a fluoride ion", "its_anions": [{"atom": "F", "its_metals_(and_how_many_O_each_has)": "Zn at 1.97 Å (3 O), Zn at 2.00 Å (3 O), In at 2.28 Å (5 O)", "Bader_charge_e": -0.78}]}, "search": "18 relaxations at neighbouring places, 11 NEBs and 11 saddles, some of which may be the same", "hops": [{"hop": "F changes places with an O", "its_move_Å": 3.33, "its_metals": {"kept": "In", "lost": "Zn2", "gained": "In"}, "from_its_site_at_the_start_and_the_end_Å": [0.1, 3.3], "an_O_ends_within_1_Å_of_where_it_was": true, "saddles_on_the_way": 3, "film's_change": {"furthest_move": "F by 3.33 Å", "move_over_0.5_Å": "1 F, 2 O and 3 Zn", "bonds_broken": "1 In–O and 3 Zn–O", "bonds_made": "5 Zn–O"}, "saddle": {"its_unstable_mode_moves_most": "F", "its_anions": [{"atom": "F", "its_metals_(and_how_many_O_each_has)": "Zn at 1.94 Å (3 O), In at 2.16 Å (4 O), Zn at 2.37 Å (4 O), Zn at 2.46 Å (4 O)", "Bader_charge_e": -0.8}], "atoms_within_3.5_Å_of_the_moving_F_xyz": "F 0.00 0.00 0.00; Zn -1.63 -0.73 -0.74; In 1.90 -0.85 0.59; Zn -1.01 -0.11 2.14; Zn -0.23 2.24 -0.99; O 1.05 0.01 2.27; O -1.55 1.00 -1.83; O 1.93 -1.14 -1.43; O -2.57 -0.03 0.79; O 0.71 2.91 0.65; Zn 1.27 1.88 2.20; O -1.21 -1.99 2.60; O -1.15 1.73 2.81", "imaginary_wavenumber_cm⁻¹": 56}, "end": {"it_is": "a fluoride ion", "its_anions": [{"atom": "F", "its_metals_(and_how_many_O_each_has)": "In at 2.16 Å (5 O), In at 2.21 Å (4 O)", "Bader_charge_e": -0.8}]}, "end_over_the_start_eV": {"r²SCAN": -0.58, "HSE06": -0.69, "DD-PBE0": -0.69, "HISS": -0.84, "HSE06, relaxed": -0.69}, "barrier_eV": {"r²SCAN": 2.54, "HSE06": 2.47, "DD-PBE0": 2.48, "HISS": 2.45, "HSE06, relaxed": 2.46}, "barrier's_range_across_methods": {"eV": 0.09, "percent_of_their_mean": 4}, "zero-point_change_eV": 0.04, "rates": {"100 °C": {"prefactor_THz": 2.2, "log10_of_the_rate_per_second": {"r²SCAN": -21.9, "HSE06": -21.1, "DD-PBE0": -21.1, "HISS": -20.7, "HSE06, relaxed": -20.9}, "range_in_decades": 1.2}, "250 °C": {"prefactor_THz": 2.8, "log10_of_the_rate_per_second": {"r²SCAN": -12.0, "HSE06": -11.4, "DD-PBE0": -11.4, "HISS": -11.1, "HSE06, relaxed": -11.2}, "range_in_decades": 0.9}, "400 °C": {"prefactor_THz": 3.1, "log10_of_the_rate_per_second": {"r²SCAN": -6.5, "HSE06": -6.0, "DD-PBE0": -6.1, "HISS": -5.8, "HSE06, relaxed": -5.9}, "range_in_decades": 0.7}}}], "barriers_of_the_other_hops_that_were_found,_in_r²SCAN_at_the_lower_cutoff_eV": [2.6, 2.71, 3.56], "notes": ["r²SCAN's search also met a minimum 0.58 eV under the start, with the defect 3.4 Å away and 6 of the atoms moved by over 0.5 Å."]}], "note_on_the_runs": "A run of rough relaxations has up to four, with the time of all and the steps of the longest.", "run_times": ["rough r²SCAN relaxations of a search, in our DFT code, 5 runs (162 atoms): 393 to 2,023 s each on 4 vCPUs (AMD EPYC, Intel Xeon).", "rough r²SCAN bands, with their saddles and descents, in our DFT code, 11 runs (162 atoms): 458 to 2,414 s each on 4 vCPUs (AMD EPYC, Intel Xeon).", "r²SCAN saddle search and single point, in our DFT code (162 atoms): 840 s on 8 vCPUs (Intel Xeon).", "single points in HSE06, DD-PBE0, HISS, with the search for lower states, in our DFT code, 2 runs (162 atoms): 38 to 41 s each on one H100.", "HSE06 saddle search and single point, in our DFT code (162 atoms): 32 s on one H100.", "r²SCAN relaxation and single point, in our DFT code (162 atoms): 240 s on 8 vCPUs (Intel Xeon).", "HSE06 relaxation and single point, in our DFT code (162 atoms): 33 s on one H100.", "the whole cell's rough r²SCAN force constants, by finite differences, in our DFT code, 2 runs (162 atoms): 191 to 197 s each on one H100."]}